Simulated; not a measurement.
{"formula": "Ti2W2Rh", "space_group": "I4/mmm", "property": "orbital make-up of the electronic states", "method": {"name": "r²SCAN, with Löwdin's projections of the states", "program": "our DFT code", "known_error": "In our tests on 61 crystals, our DFT code and VASP agreed within 0.05 eV on a centre and 1 point on a share nine times in ten, but another choice of orbitals often changes a share by 10 to 60% of itself, and typically moves a centre by 0.1 eV, or by 0.3 for an early metal's d and 0.7 for a metal's p."}, "notes": ["Our DFT code projects the states on free atoms' orbitals, made orthogonal by Löwdin's method, and our own script averages over energy, so counts and shares are approximate.", "A shell's centre is the mean energy of the middle 80% of its filled states, over all its element's atoms, and its marks are the means around their 10% and 90% points. Its count includes its share of the bonds, so a formally empty shell has one too.", "Energies are from the Fermi level, and states are counted down to −12 eV, or −17 for Ti 3d and W 5d. A shell may have gaps between its marks, so its centre is a mean and needn't be a level. Weight in a distant band can pull a mark far out, and the centre too.", "Densities of states are of both spins, and are converged to about 5%, except beside narrow peaks and in dips. Those at the Fermi level are averaged over about 0.1 eV, so beside a steep edge they take in its tail.", "The rest of the states lies in shells that aren't named, such as most elements' outer s, or in no orbital, as between the atoms. Most metals' empty p shells aren't projected on, so their neighbours' counts and shares take in part of that weight.", "These states are calculated without spin–orbit coupling, which would split W 5d."], "values": {"filled_shells": {"Ti 3d": {"electrons_per_atom": 2.8, "centre_eV": -2.21, "lower_mark_eV": -4.4, "upper_mark_eV": -0.6}, "W 5d": {"electrons_per_atom": 5.0, "centre_eV": -2.49, "lower_mark_eV": -4.6, "upper_mark_eV": -0.8}, "Rh 4d": {"electrons_per_atom": 8.3, "centre_eV": -3.38, "lower_mark_eV": -4.6, "upper_mark_eV": -1.9}}, "states_at_the_fermi_level_per_eV_per_atom": 0.37, "mean_states_per_eV_per_atom_in_ranges_from_the_fermi_level": {"−1.5 to 0 eV": 0.8, "−0.3 to 0 eV": 0.36, "0 to 0.3 eV": 0.38, "0 to 1.5 eV": 0.99}, "shares_at_the_fermi_level_percent": {"Ti 3d": 37, "W 5d": 23, "Rh 4d": 20, "the rest": 20}, "states_at_the_fermi_level_per_eV_per_atom_of_its_element": {"Ti 3d": 0.34, "W 5d": 0.21, "Rh 4d": 0.36}}, "structure": {"cell": {"a": 3.125, "c": 15.757}, "sites": [["Ti", "4e", 0, 0, 0.4014], ["W", "4e", 0, 0, 0.2017], ["Rh", "2a", 0, 0, 0]], "relaxed_in": "r²SCAN", "starting_structure": "a guess, made by putting other elements into another crystal's structure, and relaxing or resizing it with learned potentials"}, "ground_state": {"method": "r²SCAN", "program": "our DFT code", "energy_above_hull_meV_per_atom": 0, "magnetic_order": "none"}, "notes_on_the_results": {"notes": ["Within 1.5 eV of the Fermi level the density of states, per eV and atom and averaged over about 0.1 eV, is highest (1.81) at +0.95 eV. Within 1.5 eV of the Fermi level it is lowest (0.32) at −0.05 eV."]}, "run_times": {"this_property": ["Our DFT code, r²SCAN single point with density of states (5 atoms, 12×12×12 k-mesh, 21×21×21 k-mesh for the density of states): 15 s on 16 vCPUs (AMD EPYC)."]}}